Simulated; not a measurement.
{"material": "P4₁2₁2 Ti₅Si₄(101) on Pm-3m Ca₃PN(110)", "family": "metals on semiconductors and insulators", "design": {"substrate": "Ca3PN", "film": "Ti5Si4", "fit": 1}, "method": "One abrupt interface between two stoichiometric slabs in vacuum, at 0 K, with the film strained to the substrate. Indices are on the axes of each space group's standard setting. Each crystal was relaxed beforehand in r²SCAN+rVV10 in VASP. The learned potential PET-MAD ranked its faces and endings, and with D3 chose the arrangement, and but for magnetic metals and some other magnets set the film's thinning and inner displacements and each slab's far face, which DFT holds as they are. r²SCAN+rVV10 in our DFT code (PAW, 480 eV, dipole correction) relaxed up to 6 Å on each side of the interface, and the same atoms of each slab alone, for up to three pairs of endings. The values are those of the pair with the highest work of separation less the cost of its two cuts, which is the potential's less what the bare slabs gain in DFT. Band edges are those of the unstrained bulk crystals in HSE06, plus any spin–orbit shift from r²SCAN in VASP, lined up by the atoms' potentials in each slab's middle, and followed to the interface along any field there.", "check_against_measurements": {"summary": "The barriers were compared with published measurements on 249 pairs, whatever face was measured and with a pair's two barriers related by its measured gap, and were 0.45 eV off for electrons and 0.53 for holes (root mean square), with the largest misses on wide gaps. Their differences between two substrates under one metal beat predicting none, though for electrons only narrowly without the gaps of over 5 eV, but those between two metals on one substrate didn't: they were 0.44 eV off against 0.38, though 70% of those measured at 0.2 eV or more had the right sign. The works were compared with those of 62 pairs, mostly from liquid drops on ceramics or glass and then raised by 28% (the median by which the solid metals' calculated surface energies exceed their liquids' measured surface tensions), and were 0.76 J/m² too high on average, most of all on nitrides, SiC and diamond, and their differences were worse than predicting none (1.04 against 0.54 J/m²). The dipole is unchecked. Where two metals' barriers were calculated to differ by 0.65 eV or more, the measured difference was typically a third of that, so a ranking of metals is the calculation's, and may not hold in real contacts. The 25 electron barriers that were calculated at 0.6 eV or less, with 1.5 eV or more for holes, were 0.5 eV too low on average. About a fifth of the library was added after this comparison: most of its magnets, ordered alloys and semimetals, every crystal of over 24 atoms, and those with Pr, Nd or a noble gas. Eleven electron barriers with those metals, seven of them Cr's, were then 0.77 eV off, or 0.43 without Cr on BN, which was 2.2 eV too low. Three more were stopped unfinished.", "properties": {"electron barrier": {"bar": "missed, with an error in a change of substrate of 0.63 eV, against a bar of 0.40 and 1.31 for predicting no change", "least_change_taken_as_resolved": "0.65 eV"}, "hole barrier": {"bar": "missed, with an error in a change of substrate of 0.80 eV, against a bar of 0.40 and 1.71 for predicting no change", "least_change_taken_as_resolved": "0.8 eV"}}, "failed": {"a barrier's change between two metals on one substrate": "an error of 0.44 eV, against a bar of 0.40 and 0.38 for predicting no change", "work of separation": "an error in a change of 1.04 J/m², against a bar of 0.45 and 0.54 for predicting no change"}}, "known_limit": "Against measurements of liquid metals on crystals with a gap, this method's works of separation did worse than predicting no change. They are those of ideal, clean faces, and can be many times the measured ones, above all on diamond, SiC and nitrides.", "warnings": ["Only those faces of Ti₅Si₄ that have small cells were tried, so it may have one of lower energy.", "Nothing tests how far the two crystals would react in time, or whether this interface could be grown. Other faces, endings or oxygen contents can give very different values."], "caution": "Some of these results are doubtful; see the notes after them.", "substrate": {"formula": "Ca3PN", "space_group": "Pm-3m", "lattice_lengths_A": [4.697, 4.697, 4.697], "face": "(110)", "cells_in_the_ending": 1, "outer_planes_before_relaxing": "Ca, CaPN at 1.7 Å (the cut goes through a plane of Ca₂, and leaves it partly filled, with Ca)", "on_the_relaxed_bare_face": "each element's outermost atom lies at a depth of 0.0 Å for Ca, 1.0 Å for N and 1.3 Å for P", "hse06_gap_eV": 1.62, "r2scan_rvv10_gap_without_spin_orbit_coupling_eV": 1.11, "spin_orbit_coupling_included": false, "bare_ionisation_energy_eV": 2.19, "bare_electron_affinity_eV": 0.57}, "film": {"formula": "Ti5Si4", "space_group": "P4_12_12", "lattice_lengths_A": [6.679, 6.679, 12.144], "face": "(101)", "cells_in_the_ending": 1, "outer_planes_before_relaxing": "Si₂, TiSi at 0.4 Å, Ti₂Si at 0.9 Å, Ti₄ at 1.5 Å (the cut goes through a plane of Si₄, and leaves it partly filled, with Si₂)", "on_the_relaxed_bare_face": "each element's outermost atom lies at a depth of 0.0 Å for Si and 0.6 Å for Ti", "note": "The lattice lengths are the unstrained crystal's, and the bare levels the strained film's.", "bare_work_function_eV": 4.72}, "fit": "1 cell of Ti₅Si₄(101) on 3 of Ca₃PN(110), with [010] along [1-10], in 93.6 Å² and 177 atoms; the film is strained by +1.7% and −0.5% in the plane and −0.2% along its normal", "values": {"electron_barrier_eV": 1.24, "hole_barrier_eV": 0.38, "work_of_separation_J_per_m2": 1.6, "shortest_distance_across_A": 1.71, "interface_dipole_eV": 2.91}, "standard_errors": {"electron_barrier_eV": 0.2, "hole_barrier_eV": 0.2, "interface_dipole_eV": 0.2}, "definitions": {"electron_barrier_eV": "The substrate's conduction edge less the Fermi level.", "hole_barrier_eV": "The Fermi level less the substrate's valence edge.", "work_of_separation_J_per_m2": "The energy to part the interface into two relaxed slabs, with the film still strained.", "shortest_distance_across_A": "The shortest distance between an atom of the substrate and one of the film.", "interface_dipole_eV": "How far joining raises the film's levels against the substrate's, from where a common vacuum level puts them.", "standard_errors": "Rough allowances for tied endings, a field in a slab, charge in r²SCAN's bands or a semimetal's gap on the k-mesh. They aren't statistical, and leave out the method's own error."}, "search": ["the learned potential PET-MAD, with D3's dispersion, relaxed 48 placings of 3 pairs of endings, and has a work of separation of 1.72 J/m² for this one", "Ca₃PN ends, before relaxing and in one cell of its face, in Ca, CaPN at 1.7 Å (the cut goes through a plane of Ca₂, and leaves it partly filled, with Ca)", "Ti₅Si₄ ends, before relaxing and in one cell of its face, in Si₂, TiSi at 0.4 Å, Ti₂Si at 0.9 Å, Ti₄ at 1.5 Å (the cut goes through a plane of Si₄, and leaves it partly filled, with Si₂)", "Ti₅Si₄ is chiral, and the search may have laid it in either hand"], "other_endings": ["in the same DFT with Ti₅Si₄ ending in Si₃, TiSi at 0.5 Å, Ti₂Si at 1.0 Å, Ti₄ at 1.6 Å (the cut goes through a plane of Si₄, and leaves it partly filled, with Si₃), which ranks 0.13 J/m² behind: electron barrier 1.16 eV, hole barrier 0.46 eV, dipole +3.02 eV and work of separation 1.52 J/m², with a bare work function of 4.75 eV for Ti₅Si₄ and Si–N nearest across (its joined cell's furthest atom, of Si, moved 1.66 Å; less sure, for a rearranged joined cell)", "in the same DFT with Ti₅Si₄ ending in TiSi, Si at 0.4 Å, Ti₂Si at 0.9 Å, Ti₄ at 1.4 Å (the cut goes through a plane of TiSi₄, and leaves it partly filled, with TiSi), which ranks 0.16 J/m² behind: electron barrier 1.26 eV, hole barrier 0.36 eV, dipole +2.63 eV and work of separation 1.49 J/m², with a bare work function of 4.47 eV for Ti₅Si₄ and Ti–N nearest across (its joined cell's furthest atom, of Ca, moved 1.13 Å; less sure, for charge in r²SCAN's own bands)"], "bonding": "shortest distance across 1.71 Å (Si–N, the film's atom first); contacts within 1.17 times their covalent radii and 0.7 Å of both atoms' shortest: Si–N 2.1 per nm² at 1.71–1.83 Å, Ti–P 2.1 per nm² at 2.49–2.85 Å, Si–Ca 3.2 per nm² at 3.06–3.09 Å, Ti–Ca 9.6 per nm² at 3.13–3.73 Å", "structure": {"cell_A": [[0.0, 6.643, 0.0], [-14.092, 0.0, 0.0], [0.0, 0.0, 48.0]], "symbols": "Ca Ca P N Ca Ca Ca P N Ca Ca Ca P N Ca Ca Ca P N Ca Ca Ca P N Ca Ca Ca P N Ca Ca Ca P N Ca Ca Ca P N Ca Ca Ca P N Ca Ca Ca P N Ca Ca Ca P N Ca Ca Ca P N Ca Ca Ca P N Ca Ca Ca P N Ca Ca Ca P N Ca Ca Ca P N Ca Ca Ca P N Ca Ca Ca P N Ca Ca Ca P N Ca Ca Ca P N Ca Ca Ca P N Ca Si Si Ti Si Ti Ti Si Ti Ti Ti Ti Ti Ti Si Si Si Ti Si Si Ti Si Si Si Ti Ti Ti Ti Ti Ti Si Ti Ti Si Ti Si Si Si Si Ti Si Ti Ti Si Ti Ti Ti Ti Ti Ti Si Si Si Ti Si Si Ti Si Si Si Ti Ti Ti Ti Ti Ti Si Ti Ti Si Ti Si Si", "substrate_atoms": 105, "positions_from_the_learned_potential_A": [[-7.05, 5.43, 6.53], [-9.4, 3.08, 7.57], [-9.4, 6.52, 7.88], [-7.05, 3.47, 7.59], [-7.05, 1.42, 9.05], [-7.05, 4.7, 9.56], [-9.4, 0.04, 10.96], [-9.4, 3.27, 11.02], [-7.05, 6.62, 10.95], [-7.05, 4.98, 12.6], [-7.05, 1.66, 12.6], [-9.39, 3.32, 14.26], [-9.39, 0.0, 14.26], [-7.05, 3.32, 14.26], [-7.05, 1.66, 15.92], [-7.05, 4.98, 15.92], [-9.39, 0.0, 17.58], [-9.39, 3.32, 17.58], [-7.05, 0.0, 17.58], [-7.05, 4.98, 19.24], [-7.05, 1.66, 19.24], [-9.39, 3.32, 20.91], [-9.39, 0.0, 20.91], [-7.05, 3.32, 20.91], [-7.05, 1.66, 22.57], [-7.05, 4.98, 22.57], [-9.38, 6.45, 24.3], [-9.31, 3.27, 24.31], [-7.05, 6.59, 24.32], [-6.42, 4.74, 25.72], [-6.93, 1.61, 26.01], [-9.4, 3.82, 27.39], [-9.56, 6.62, 28.35], [-6.96, 3.54, 27.76], [-6.65, 5.87, 28.6], [-2.35, 5.43, 6.53], [-4.7, 3.08, 7.57], [-4.7, 6.52, 7.88], [-2.35, 3.47, 7.59], [-2.35, 1.42, 9.05], [-2.35, 4.7, 9.56], [-4.7, 0.04, 10.96], [-4.7, 3.27, 11.02], [-2.35, 6.62, 10.95], [-2.35, 4.98, 12.6], [-2.35, 1.66, 12.6], [-4.7, 3.32, 14.26], [-4.7, 0.0, 14.26], [-2.35, 3.32, 14.26], [-2.35, 1.66, 15.92], [-2.35, 4.98, 15.92], [-4.7, 0.0, 17.58], [-4.7, 3.32, 17.58], [-2.35, 0.0, 17.58], [-2.35, 4.98, 19.24], [-2.35, 1.66, 19.24], [-4.7, 3.32, 20.91], [-4.7, 0.0, 20.91], [-2.35, 3.32, 20.91], [-2.35, 1.66, 22.57], [-2.35, 4.98, 22.57], [-4.66, 0.16, 24.04], [-4.7, 3.26, 23.95], [-2.35, 0.01, 24.15], [-2.4, 4.83, 25.71], [-2.42, 1.61, 25.94], [-4.45, 2.65, 28.42], [-4.59, 0.04, 26.96], [-2.43, 3.41, 27.54], [-2.4, 5.45, 28.71], [-11.75, 5.43, 6.53], [-0.0, 3.08, 7.57], [-0.01, 6.52, 7.88], [-11.75, 3.47, 7.59], [-11.74, 1.42, 9.05], [-11.74, 4.7, 9.56], [-0.0, 0.04, 10.96], [-0.01, 3.27, 11.02], [-11.75, 6.62, 10.95], [-11.74, 4.98, 12.6], [-11.74, 1.66, 12.6], [0.0, 3.32, 14.26], [0.0, 0.0, 14.26], [-11.74, 3.32, 14.26], [-11.74, 1.66, 15.92], [-11.74, 4.98, 15.92], [0.0, 0.0, 17.58], [0.0, 3.32, 17.58], [-11.74, 0.0, 17.58], [-11.74, 4.98, 19.24], [-11.74, 1.66, 19.24], [0.0, 3.32, 20.91], [0.0, 0.0, 20.91], [-11.74, 3.32, 20.91], [-11.74, 1.66, 22.57], [-11.74, 4.98, 22.57], [-0.03, 0.21, 24.15], [-0.07, 3.28, 23.96], [-11.74, 6.58, 24.32], [-12.4, 4.72, 25.74], [-11.69, 1.37, 26.23], [-0.34, 2.73, 28.17], [-0.12, 6.6, 27.14], [-11.88, 3.39, 27.51], [-12.36, 5.87, 29.17], [-5.17, 1.24, 41.43], [-8.79, 6.49, 41.47], [-6.46, 5.67, 40.96], [-11.93, 3.25, 40.91], [-7.51, 1.9, 40.78], [-9.66, 4.34, 40.39], [-1.01, 6.57, 40.48], [-3.64, 6.32, 40.12], [-12.89, 5.39, 39.81], [-10.64, 1.11, 40.21], [-1.62, 4.19, 39.87], [-4.57, 3.08, 39.49], [-13.76, 2.0, 39.67], [-2.24, 1.69, 39.41], [-5.81, 0.78, 39.2], [-7.28, 3.95, 39.25], [-8.2, 6.5, 38.88], [-9.02, 2.32, 38.73], [-10.66, 5.72, 38.54], [-11.42, 3.19, 38.33], [-12.34, 0.72, 38.13], [-13.89, 3.94, 38.03], [-3.26, 5.04, 38.05], [-5.84, 5.36, 37.79], [-0.97, 6.35, 37.74], [-3.85, 0.89, 37.49], [-8.98, 4.37, 37.25], [-6.81, 2.04, 37.18], [-2.01, 3.01, 37.23], [-4.59, 3.39, 36.85], [-10.01, 1.0, 36.67], [-12.27, 5.33, 36.6], [-7.79, 6.29, 36.28], [-13.22, 2.05, 36.11], [-10.9, 3.36, 35.85], [-0.46, 4.41, 35.78], [-1.81, 1.09, 35.73], [-5.48, 0.03, 35.66], [-3.14, 5.38, 35.41], [-8.58, 2.98, 35.17], [-4.11, 2.0, 34.92], [-6.38, 4.33, 34.83], [-11.77, 0.1, 34.69], [-0.26, 6.31, 34.25], [-9.59, 5.31, 34.26], [-7.4, 1.03, 34.24], [-12.48, 4.23, 33.96], [-1.29, 3.04, 33.75], [-10.53, 2.07, 33.66], [-13.1, 1.73, 33.46], [-2.48, 0.64, 33.5], [-4.05, 4.05, 33.42], [-4.96, 6.51, 33.19], [-5.74, 2.43, 33.0], [-7.39, 5.61, 32.71], [-8.19, 3.15, 32.49], [-9.1, 0.59, 32.28], [-10.59, 4.07, 32.07], [-14.09, 5.07, 32.0], [-2.61, 5.35, 31.94], [-11.79, 6.43, 32.18], [-0.67, 0.89, 31.64], [-5.71, 4.41, 31.35], [-3.49, 2.08, 31.77], [-12.76, 2.91, 31.34], [-1.31, 3.28, 31.02], [-6.71, 1.08, 31.18], [-9.0, 5.29, 30.58], [-4.47, 6.58, 30.62], [-9.59, 1.82, 30.2], [-7.35, 3.17, 29.51], [-11.6, 2.93, 29.14]], "relaxed_positions_A": [[-7.05, 5.43, 6.53], [-9.4, 3.08, 7.57], [-9.4, 6.52, 7.88], [-7.05, 3.47, 7.59], [-7.05, 1.42, 9.05], [-7.05, 4.7, 9.56], [-9.4, 0.04, 10.96], [-9.4, 3.27, 11.02], [-7.05, 6.62, 10.95], [-7.05, 4.98, 12.6], [-7.05, 1.66, 12.6], [-9.39, 3.32, 14.26], [-9.39, 0.0, 14.26], [-7.05, 3.32, 14.26], [-7.05, 1.66, 15.92], [-7.05, 4.98, 15.92], [-9.39, 0.0, 17.58], [-9.39, 3.32, 17.58], [-7.05, 0.0, 17.58], [-7.05, 4.98, 19.24], [-7.05, 1.66, 19.24], [-9.39, 3.32, 20.91], [-9.39, 0.0, 20.91], [-7.05, 3.32, 20.91], [-7.05, 1.66, 22.57], [-7.05, 4.98, 22.57], [-9.39, 6.47, 24.34], [-9.31, 3.27, 24.35], [-7.04, 6.6, 24.33], [-6.42, 4.76, 25.74], [-6.9, 1.6, 26.0], [-9.39, 3.77, 27.36], [-9.53, 6.61, 28.21], [-6.94, 3.56, 27.79], [-6.67, 5.88, 28.64], [-2.35, 5.43, 6.53], [-4.7, 3.08, 7.57], [-4.7, 6.52, 7.88], [-2.35, 3.47, 7.59], [-2.35, 1.42, 9.05], [-2.35, 4.7, 9.56], [-4.7, 0.04, 10.96], [-4.7, 3.27, 11.02], [-2.35, 6.62, 10.95], [-2.35, 4.98, 12.6], [-2.35, 1.66, 12.6], [-4.7, 3.32, 14.26], [-4.7, 0.0, 14.26], [-2.35, 3.32, 14.26], [-2.35, 1.66, 15.92], [-2.35, 4.98, 15.92], [-4.7, 0.0, 17.58], [-4.7, 3.32, 17.58], [-2.35, 0.0, 17.58], [-2.35, 4.98, 19.24], [-2.35, 1.66, 19.24], [-4.7, 3.32, 20.91], [-4.7, 0.0, 20.91], [-2.35, 3.32, 20.91], [-2.35, 1.66, 22.57], [-2.35, 4.98, 22.57], [-4.65, 0.15, 24.05], [-4.69, 3.26, 23.98], [-2.35, -0.0, 24.16], [-2.41, 4.82, 25.72], [-2.41, 1.6, 25.96], [-4.46, 2.64, 28.4], [-4.6, 0.04, 26.99], [-2.43, 3.41, 27.57], [-2.41, 5.43, 28.74], [-11.75, 5.43, 6.53], [-0.0, 3.08, 7.57], [-0.01, 6.52, 7.88], [-11.75, 3.47, 7.59], [-11.74, 1.42, 9.05], [-11.74, 4.7, 9.56], [-0.0, 0.04, 10.96], [-0.01, 3.27, 11.02], [-11.75, 6.62, 10.95], [-11.74, 4.98, 12.6], [-11.74, 1.66, 12.6], [0.0, 3.32, 14.26], [0.0, 0.0, 14.26], [-11.74, 3.32, 14.26], [-11.74, 1.66, 15.92], [-11.74, 4.98, 15.92], [0.0, 0.0, 17.58], [0.0, 3.32, 17.58], [-11.74, 0.0, 17.58], [-11.74, 4.98, 19.24], [-11.74, 1.66, 19.24], [0.0, 3.32, 20.91], [0.0, 0.0, 20.91], [-11.74, 3.32, 20.91], [-11.74, 1.66, 22.57], [-11.74, 4.98, 22.57], [-0.04, 0.17, 24.15], [-0.04, 3.26, 24.02], [-11.74, 6.58, 24.34], [-12.36, 4.75, 25.77], [-11.78, 1.42, 26.17], [-0.34, 2.74, 28.21], [-0.12, 6.6, 27.2], [-11.86, 3.4, 27.59], [-12.31, 5.79, 29.16], [-5.19, 1.27, 41.5], [-8.81, 6.52, 41.54], [-6.48, 5.71, 41.03], [-11.95, 3.29, 40.98], [-7.54, 1.93, 40.85], [-9.68, 4.37, 40.46], [-1.04, 6.6, 40.55], [-3.67, 6.35, 40.19], [-12.92, 5.42, 39.88], [-10.66, 1.15, 40.28], [-1.65, 4.22, 39.95], [-4.59, 3.12, 39.56], [-13.78, 2.04, 39.74], [-2.26, 1.73, 39.48], [-5.83, 0.82, 39.27], [-7.3, 3.99, 39.32], [-8.23, 6.54, 38.95], [-9.04, 2.36, 38.8], [-10.68, 5.76, 38.61], [-11.45, 3.23, 38.4], [-12.37, 0.76, 38.2], [-13.91, 3.98, 38.1], [-3.29, 5.08, 38.12], [-5.87, 5.4, 37.86], [-1.0, 6.38, 37.81], [-3.88, 0.93, 37.56], [-9.01, 4.41, 37.32], [-6.84, 2.07, 37.25], [-2.04, 3.04, 37.3], [-4.61, 3.43, 36.92], [-10.04, 1.03, 36.74], [-12.29, 5.37, 36.67], [-7.82, 6.33, 36.35], [-13.24, 2.09, 36.18], [-10.92, 3.4, 35.92], [-0.49, 4.44, 35.85], [-1.84, 1.13, 35.8], [-5.5, 0.07, 35.73], [-3.17, 5.41, 35.48], [-8.6, 3.02, 35.23], [-4.13, 2.04, 34.96], [-6.38, 4.38, 34.89], [-11.79, 0.15, 34.76], [-0.28, 6.35, 34.32], [-9.6, 5.39, 34.35], [-7.41, 1.07, 34.3], [-12.51, 4.27, 34.05], [-1.33, 3.08, 33.82], [-10.58, 2.12, 33.74], [-13.15, 1.76, 33.53], [-2.5, 0.67, 33.57], [-4.05, 4.09, 33.47], [-4.98, 6.55, 33.25], [-5.75, 2.46, 33.05], [-7.42, 5.65, 32.78], [-8.2, 3.18, 32.54], [-9.12, 0.62, 32.35], [-10.6, 4.19, 32.21], [-14.06, 5.12, 32.01], [-2.61, 5.39, 31.97], [-11.79, 6.54, 32.21], [-0.69, 0.93, 31.7], [-5.73, 4.44, 31.41], [-3.49, 2.13, 31.79], [-12.7, 2.94, 31.43], [-1.28, 3.32, 31.1], [-6.73, 1.1, 31.21], [-8.97, 5.25, 30.66], [-4.47, 6.62, 30.66], [-9.47, 1.64, 30.06], [-7.37, 3.17, 29.52], [-11.58, 2.88, 29.2]], "largest_force_eV_per_A": 0.071}, "notes_on_the_results": {"warnings": ["Ca₃PN's bare levels, and so the dipole, are those of its partly filled plane, and may be far from a real surface's. So may the line-up, where the crystals hardly bond.", "The Fermi level has reached r²SCAN's own valence band, whose carriers hold it back, so the barriers are less sure. The edges are read just behind the relaxed atoms.", "The joined cell has rearranged, moving an atom of Si in Ti₅Si₄ by 1.8 Å, and another search could end elsewhere.", "The crystals have begun to react or mix, and the values include that. These atoms have lost at least half of their shortest bonds to their own crystal, and are bonded to the other: 1 Si of Ti₅Si₄ (from Ti to N).", "Alone, the slab of Ti₅Si₄ has rearranged, moving an atom of Si by 3.4 Å. Its bare levels are that slab's, and the work is measured against it."]}, "run_times": ["structure search with the learned potential PET-MAD and D3 (177 atoms): 431 s on 16 vCPUs (AMD EPYC).", "r²SCAN+rVV10 potentials and edges of a bulk crystal in our DFT code (5 atoms): 4 s on 16 vCPUs (AMD EPYC).", "HSE06 band edges of a bulk crystal in our DFT code (5 atoms): 7 s on 16 vCPUs (AMD EPYC).", "r²SCAN+rVV10 relaxation of a slab in our DFT code, 7 runs (72 to 177 atoms): 53 to 2,053 s each on 16 vCPUs (AMD EPYC, Intel Xeon).", "r²SCAN+rVV10 single point of a slab in our DFT code, 7 runs (72 to 177 atoms): 54 to 1,056 s each on 16 vCPUs (Intel Xeon)."]}